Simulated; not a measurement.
{"formula": "BaLuHO2", "space_group": "P3_221", "property": "effective masses", "method": {"name": "r²SCAN without spin–orbit coupling or phonons, as the bare bands' conductivity masses, averaged over each edge's carriers at 300 K", "program": "The DFT code and BoltzTraP2 26.3.1", "known_error": "In our tests against HSE06 with spin–orbit coupling, r²SCAN's mean masses were 8% off for the electrons of 12 semiconductors and 13% off for the holes of nine, which were mostly too light."}, "notes": ["A carrier's mass is the harmonic mean over directions.", "The distance to the next band is the least at one k-point, among the states within 0.1 eV of the edge.", "r²SCAN puts lutetium's filled 4f level too high, so it may form the valence top here or mix into it, where a real crystal's doesn't.", "Coordinates of k are in the reciprocal axes of the conventional cell.", "The remaining notes are on the crystal's structure and ground state.", "The gap in r²SCAN is typically 20 to 30% too narrow, by our tests."], "values": {"electron_mass_mₑ": 1.9, "electron_masses_by_direction_mₑ": {"in the ab plane": 3.7, "along c": 0.95}, "electron_density_of_states_mass_mₑ": 6.5, "effective_density_of_conduction_states_at_300_K_per_cm3": 4.1e+20, "conduction_bottom_at": "near k = (0.15, 0.02, 0.47)", "distance_to_the_next_conduction_band_eV": 0.08, "hole_mass_mₑ": 1.4, "hole_masses_by_direction_mₑ": {"in the ab plane": 1.9, "along c": 0.98}, "hole_density_of_states_mass_mₑ": 2.0, "effective_density_of_valence_states_at_300_K_per_cm3": 7.2e+19, "valence_top_at": "H", "distance_to_the_next_valence_band_eV": 0.27}, "structure": {"cell": {"a": 6.078, "c": 7.394}, "sites": [["Ba", "3a", 0.3386, 0, "2/3"], ["Lu", "3b", 0.3523, 0, "1/6"], ["O", "6c", 0.1242, 0.6354, 0.0335], ["H", "3a", 0.877, 0, "2/3"]], "relaxed_in": "r²SCAN", "starting_structure": "a guess, made by putting other elements into another crystal's structure, and relaxing or resizing it with learned potentials"}, "ground_state": {"method": "r²SCAN", "program": "dft", "energy_above_hull_meV_per_atom": 0, "magnetic_order": "none"}, "run_times": {"this_property": ["r²SCAN single point with band energies, 2 runs (15 atoms, 36 k-points): 9 s (bands at 1 k-point) and 21 s (bands at 38 k-points) on 4 vCPUs (AMD EPYC).", "r²SCAN single point with band energies, 4 runs (15 atoms, 36 k-points): from 25 s (bands at 233 k-points) to 33 s (bands at 320 k-points) on 16 vCPUs (AMD EPYC), summing to 2.0 min.", "BoltzTraP2, band interpolation and Boltzmann transport (15 atoms, 6 bands, 486 irreducible k-points): 5 s on 4 vCPUs (Intel Xeon).", "Together these used 34 vCPU-minutes."]}}